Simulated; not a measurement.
{"formula": "CoFeTe4", "space_group": "P2_1/c", "property": "magnetic ground state among collinear orders", "method": {"name": "r²SCAN", "program": "dft", "known_error": "On metals of V to Ni other than oxides and halides in our tests, it told rightly whether a magnet has a net moment or is an antiferromagnet in 82 of 96, made strong magnets' net moments 14% too large on average, and gave moments to 13 of 22 that have no magnetic order. Its competing phases and elements may have used any of our builds. Put on one zero, their energies agreed within 0.13 meV per atom in nine of ten, but about one magnetic run in fifty ended in another state."}, "notes": ["The moments are spins alone, and a site's is that within a sphere whose radius is about 0.4 of its atom's shortest bond.", "A label such as Te1 counts that element's sites, in the structure's order.", "The values with spin–orbit coupling rest on a further run, with no atom moved and the spins started along c. All the others leave it out.", "The polarisation is averaged over about 0.1 eV.", "Moments that are too large can reverse the polarisation's sign, as they do in iron.", "In our tests r²SCAN made most magnetic metals' net moments too large, a few by over half. A weak moment can be several times too large, and even a large one may not be real."], "caution": "Some of these results are doubtful; see the notes after them.", "structure": {"cell": {"a": 6.443, "b": 6.431, "c": 6.446, "beta": 90.86}, "sites": [["Co", "2a", 0, 0, 0], ["Fe", "2d", 0.5, 0, 0.5], ["Te", "4e", 0.1263, 0.1304, 0.6328], ["Te", "4e", 0.3669, 0.6285, 0.6261]], "relaxed_in": "r²SCAN", "starting_structure": "a guess, made by putting other elements into a structure that a learned potential had relaxed, and scaling its cell"}, "values": {"magnetic_order": "ferromagnetic", "kind_of_order_is_decided_in_this_method": true, "net_moment_μB_per_formula_unit": 2.97, "magnetisation_T": 0.26, "site_moments_μB": {"Co": 1.09, "Fe": 2.33, "Te1": -0.06, "Te2": -0.07}, "spin_polarisation_at_fermi_level_percent": 86, "with_spin_orbit": {"sizes_of_spin_moments_μB": {"Co": 1.1, "Fe": 2.33}, "net_spin_moment_μB_per_formula_unit": 2.99}, "without_it_on_the_same_k_points": {"sizes_of_spin_moments_μB": {"Co": 1.1, "Fe": 2.32}, "net_spin_moment_μB_per_formula_unit": 2.97}, "list_of_orders": [{"order": "parallel spins", "energy_meV_per_magnetic_atom": 0}, {"order": "spins opposed in half of the Co–Fe pairs at 4.52 Å, none at 4.55 Å and half of the Co–Co pairs at 4.55 Å", "energy_meV_per_magnetic_atom": 32}, {"order": "spins opposed in half of the Co–Fe pairs at 4.52 Å, half at 4.55 Å and half of the Co–Co pairs at 4.55 Å", "energy_meV_per_magnetic_atom": 41}, {"order": "spins opposed in all of the Co–Fe pairs at 4.52 Å, none at 4.55 Å and all of the Co–Co pairs at 4.55 Å", "energy_meV_per_magnetic_atom": 47}, {"order": "Co opposed to Fe (spins opposed in all of the Co–Fe pairs at 4.52 Å, all at 4.55 Å and none of the Co–Co pairs at 4.55 Å)", "energy_meV_per_magnetic_atom": 58}]}, "ground_state": {"method": "r²SCAN", "program": "dft", "energy_above_hull_meV_per_atom": 47}, "notes_on_the_results": {"notes": ["By their coarse meshes of k-points, the list's energies can be several meV off.", "This is the lowest state found from 24 collinear starts. The list's distances and energies, per Co or Fe atom, are from rougher runs with fewer k-points, on one structure close to the final one. With the two compared states relaxed and with the full k-points, the best other state of short period (spins opposed in all of the Co–Fe pairs at 4.52 Å, none at 4.55 Å and all of Co–Co at 4.55 Å) lies 45 meV per Co or Fe atom higher. An order that turns over less often, as with two layers up and two down, or unevenly, as with one spin in four, lies closer to parallel spins, at +33 meV per Co or Fe atom with the full k-points, but isn't counted as the best other state. At least one more order whose period is longer than the shortest in its direction lies closer too, and isn't counted either. The list leaves out further states."]}}